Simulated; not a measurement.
{"formula": "Ca2GdTaO6", "space_group": "Pc", "property": "orbital make-up of the electronic states", "method": {"name": "r²SCAN, with Löwdin's projections of the states", "program": "our DFT code", "known_error": "In our tests on 61 crystals, our DFT code and VASP agreed within 0.05 eV on a centre and 1 point on a share nine times in ten, but another choice of orbitals often changes a share by 10 to 60% of itself, and typically moves a centre by 0.1 eV, or by 0.3 for an early metal's d and 0.7 for a metal's p."}, "notes": ["Our DFT code projects the states on free atoms' orbitals, made orthogonal by Löwdin's method, and our own script averages over energy, so counts and shares are approximate.", "A shell's centre is the mean energy of the middle 80% of its filled states, over all its element's atoms, and its marks are the means around their 10% and 90% points. Its count includes its share of the bonds, so a formally empty shell has one too.", "What a shell has below the lowest energy that is counted, as in the 2s bands of N, O and F, is left out, so its count can be short.", "r²SCAN puts Gd's filled 4f states about 3 eV too high, and its empty ones too low.", "Energies are from the valence-band top, and states are counted down to −12 eV. A shell may have gaps between its marks, so its centre is a mean and needn't be a level. Weight in a distant band can pull a mark far out, and the centre too.", "The shares of the highest filled and the lowest empty state are means over any states that are degenerate with them. Those within 0.3 eV can differ, since a flatter band nearby can outweigh that state.", "The rest of the states lies in shells that aren't named, such as most elements' outer s, or in no orbital, as between the atoms. Most metals' empty p shells aren't projected on, so their neighbours' counts and shares take in part of that weight.", "The empty d shell of Ca is projected on for the shares, and not for the counts.", "The d shells of Ca and Gd are wide enough to take in part of the neighbours' states, so their weight in the filled states can be too high.", "These states are calculated without spin–orbit coupling, which would split Gd 4f and Ta 5d.", "The remaining notes are on the crystal's structure and ground state.", "In a wide-gap oxide of Ti, V, Nb, Ta, Mo or W, the gap in r²SCAN is typically 0 to 15% below the measured edge of absorption, by our tests.", "r²SCAN can choose the wrong magnetic order, or give one to a crystal that really has none."], "caution": "The crystal's structure or ground state is in some doubt; see the notes after the results.", "values": {"filled_shells": {"Gd 5d": {"electrons_per_atom": 1.2, "centre_eV": -2.25, "lower_mark_eV": -3.6, "upper_mark_eV": -0.7}, "Gd 4f": {"electrons_per_atom": 7.1, "centre_eV": -2.2, "lower_mark_eV": -2.5, "upper_mark_eV": -1.6}, "Ta 5d": {"electrons_per_atom": 2.3, "centre_eV": -3.21, "lower_mark_eV": -3.7, "upper_mark_eV": -2.3}, "O 2p": {"electrons_per_atom": 5.1, "centre_eV": -1.64, "lower_mark_eV": -3.4, "upper_mark_eV": -0.3}}, "shares_within_0.3_eV_of_the_valence_band_top_percent": {"O 2p": 93, "Gd 4f": 2, "Ca 3d": 2, "Gd 5d": 1, "the rest": 2}, "shares_within_0.3_eV_of_the_conduction_band_bottom_percent": {"Gd 4f": 76, "Ta 5d": 14, "O 2p": 4, "Ca 3d": 3, "Gd 5d": 2, "the rest": 2}, "shares_of_the_highest_filled_state_percent": {"O 2p": 94, "Gd 4f": 2, "Gd 5d": 1, "Ca 3d": 1, "the rest": 2}, "shares_of_the_lowest_empty_state_percent": {"Gd 4f": 46, "Ta 5d": 33, "Ca 3d": 9, "O 2p": 7, "Gd 5d": 2, "the rest": 3}, "other_spins_edge_below_the_valence_band_top_eV": 0.05, "other_spins_edge_above_the_conduction_band_bottom_eV": 0.27, "top_and_bottom_have_opposite_spins": true}, "structure": {"cell": {"a": 5.559, "b": 5.859, "c": 9.767, "beta": 124.21}, "sites": [["Ca", "2a", 0, 0.1966, 0], ["Ca", "2a", 0.2297, 0.245, 0.7458], ["Gd", "2a", 0.454, 0.3129, 0.4878], ["Ta", "2a", 0.7305, 0.246, 0.2459], ["O", "2a", 0.0863, 0.0756, 0.3067], ["O", "2a", 0.3915, 0.4276, 0.1957], ["O", "2a", 0.4989, 0.0436, 0.6716], ["O", "2a", 0.6214, 0.3119, 0.0183], ["O", "2a", 0.8259, 0.188, 0.4751], ["O", "2a", 0.9886, 0.477, 0.8251]], "relaxed_in": "r²SCAN", "starting_structure": "a guess, made by putting other elements into another crystal's structure, and relaxing or resizing it with learned potentials"}, "ground_state": {"method": "r²SCAN", "program": "our DFT code", "energy_above_hull_meV_per_atom": 4, "magnetic_order": "ferromagnetic", "kind_of_order_is_decided_in_this_method": false}, "notes_on_the_results": {"notes": ["The remaining notes are on the crystal's structure and ground state.", "Learned potentials relaxed some other structures of this formula and put them higher, and DFT didn't calculate them, so one may still be lower.", "The magnetic order is undecided, since the lowest states are too close to rank with confidence.", "The gap depends on the order: in r²SCAN and on the same k-points, another state, with opposed spins and no net moment, has a gap that is 0.11 eV wider."]}, "run_times": {"this_property": ["Our DFT code, r²SCAN single point with density of states, 2 runs (20 atoms, 75 k-points, 700-point k-mesh for the density of states, spin-polarised): 4.2 to 5.1 min each on 16 vCPUs (Intel Xeon).", "Of these, the runs added for the analysis of the shells (methods run: r²SCAN) used 67 vCPU-minutes.", "Of these, the runs added for the analysis of the band edges (methods run: r²SCAN) used 82 vCPU-minutes.", "A calculation may also rest on runs that weren't added for it."]}}